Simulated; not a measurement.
{"formula": "BaAgF5", "space_group": "P-1", "property": "infrared spectrum", "method": {"name": "r²SCAN, from the harmonic vibrations at Γ and the Born charges", "program": "dft", "known_error": "In our tests of r²SCAN on 200 measured infrared and Raman lines of 41 crystals, half of the frequencies were within 1.6% and nine in ten within 7%, soft ones worst, but no intensity was compared with a measurement."}, "notes": ["By symmetry, the optical modes are 21Ag, seen in Raman spectra alone; and 18Au, seen in infrared spectra alone.", "Only a few kinds of bond are examined in naming a mode's motion, so it may also stretch others.", "The lines are at their harmonic, transverse frequencies. Stability away from Γ wasn't calculated. Intensities are areas, averaged over directions and for a mole of the formula as it's written. A relative one has the largest as 100, and is null where symmetry forbids the line. Only the main shares of the kinetic energy are given.", "The remaining notes are on the crystal's structure and ground state.", "In our tests on oxides and fluorides of Cu or Ag that is beyond divalent, the gap in r²SCAN was typically 45 to 65% narrower than HSE06's, which may itself be too wide."], "caution": "Some of these results are doubtful; see the notes after them.", "structure": {"cell": {"a": 4.646, "b": 6.231, "c": 7.628, "alpha": 89.76, "beta": 104.97, "gamma": 91.71}, "sites": [["Ag", "2i", -0.0047, 0.295, 0.1582], ["Ba", "2i", 0.3233, 0.2053, 0.6689], ["F", "2i", 0.2034, 0.9856, 0.3686], ["F", "2i", 0.2179, 0.4937, 0.3455], ["F", "2i", 0.2525, 0.8906, 0.0208], ["F", "2i", 0.2475, 0.3624, -0.0024], ["F", "2i", 0.2719, 0.7484, 0.6883]], "relaxed_in": "r²SCAN", "starting_structure": "a guess, made by putting other elements into another crystal's structure, and relaxing or resizing it with learned potentials"}, "values": {"infrared_active_lines": 18, "strongest_line_cm-1": 566, "its_intensity_km_per_mol": 276, "total_intensity_km_per_mol": 1277, "highest_polar_longitudinal_frequency_cm-1": 617, "lines": [{"frequency_cm-1": 28, "symmetry": "Au", "relative_intensity": 3, "raman_active": false, "kinetic_energy": "F 67%, Ba 23%"}, {"frequency_cm-1": 42, "symmetry": "Ag", "relative_intensity": null, "raman_active": true, "kinetic_energy": "Ba 51%, F 26%, Ag 23%"}, {"frequency_cm-1": 61, "symmetry": "Ag", "relative_intensity": null, "raman_active": true, "kinetic_energy": "F 35%, Ba 34%, Ag 31%"}, {"frequency_cm-1": 81, "symmetry": "Au", "relative_intensity": 14, "raman_active": false, "kinetic_energy": "Ba 48%, F 31%, Ag 22%"}, {"frequency_cm-1": 83, "symmetry": "Ag", "relative_intensity": null, "raman_active": true, "kinetic_energy": "Ba 59%, Ag 22%, F 19%"}, {"frequency_cm-1": 88, "symmetry": "Au", "relative_intensity": 14, "raman_active": false, "kinetic_energy": "Ba 43%, F 38%, Ag 19%"}, {"frequency_cm-1": 91, "symmetry": "Ag", "relative_intensity": null, "raman_active": true, "kinetic_energy": "F 51%, Ag 27%, Ba 22%"}, {"frequency_cm-1": 93, "symmetry": "Ag", "relative_intensity": null, "raman_active": true, "kinetic_energy": "Ba 43%, F 34%, Ag 23%"}, {"frequency_cm-1": 103, "symmetry": "Ag", "relative_intensity": null, "raman_active": true, "kinetic_energy": "F 58%, Ag 36%", "motion": "shifts AgF₄ groups"}, {"frequency_cm-1": 104, "symmetry": "Au", "relative_intensity": 17, "raman_active": false, "kinetic_energy": "F 50%, Ba 34%, Ag 16%"}, {"frequency_cm-1": 122, "symmetry": "Ag", "relative_intensity": null, "raman_active": true, "kinetic_energy": "Ba 59%, F 35%"}, {"frequency_cm-1": 124, "symmetry": "Au", "relative_intensity": 7, "raman_active": false, "kinetic_energy": "F 78%", "motion": "turns AgF₄ groups"}, {"frequency_cm-1": 149, "symmetry": "Ag", "relative_intensity": null, "raman_active": true, "kinetic_energy": "F 81%", "motion": "turns AgF₄ groups"}, {"frequency_cm-1": 161, "symmetry": "Au", "relative_intensity": 12, "raman_active": false, "kinetic_energy": "F 95%", "motion": "turns AgF₄ groups"}, {"frequency_cm-1": 180, "symmetry": "Ag", "relative_intensity": null, "raman_active": true, "kinetic_energy": "F 72%, Ag 18%"}, {"frequency_cm-1": 195, "symmetry": "Ag", "relative_intensity": null, "raman_active": true, "kinetic_energy": "F 87%"}, {"frequency_cm-1": 199, "symmetry": "Au", "relative_intensity": 49, "raman_active": false, "kinetic_energy": "F 74%, Ag 25%"}, {"frequency_cm-1": 207, "symmetry": "Au", "relative_intensity": 3, "raman_active": false, "kinetic_energy": "F 98%", "motion": "bends AgF₄ groups"}, {"frequency_cm-1": 207, "symmetry": "Ag", "relative_intensity": null, "raman_active": true, "kinetic_energy": "F 94%", "motion": "bends AgF₄ groups"}, {"frequency_cm-1": 215, "symmetry": "Au", "relative_intensity": 43, "raman_active": false, "kinetic_energy": "F 85%"}, {"frequency_cm-1": 219, "symmetry": "Au", "relative_intensity": 24, "raman_active": false, "kinetic_energy": "F 93%", "motion": "bends AgF₄ groups"}, {"frequency_cm-1": 226, "symmetry": "Ag", "relative_intensity": null, "raman_active": true, "kinetic_energy": "F 93%", "motion": "bends AgF₄ groups"}, {"frequency_cm-1": 240, "symmetry": "Ag", "relative_intensity": null, "raman_active": true, "kinetic_energy": "F 95%"}, {"frequency_cm-1": 240, "symmetry": "Au", "relative_intensity": 6, "raman_active": false, "kinetic_energy": "F 92%", "motion": "bends AgF₄ groups"}, {"frequency_cm-1": 245, "symmetry": "Ag", "relative_intensity": null, "raman_active": true, "kinetic_energy": "F 91%"}, {"frequency_cm-1": 247, "symmetry": "Au", "relative_intensity": 11, "raman_active": false, "kinetic_energy": "F 88%", "motion": "bends AgF₄ groups"}, {"frequency_cm-1": 255, "symmetry": "Au", "relative_intensity": 5, "raman_active": false, "kinetic_energy": "F 89%", "motion": "bends AgF₄ groups"}, {"frequency_cm-1": 255, "symmetry": "Ag", "relative_intensity": null, "raman_active": true, "kinetic_energy": "F 95%", "motion": "bends AgF₄ groups"}, {"frequency_cm-1": 271, "symmetry": "Ag", "relative_intensity": null, "raman_active": true, "kinetic_energy": "F 92%", "motion": "bends AgF₄ groups"}, {"frequency_cm-1": 279, "symmetry": "Ag", "relative_intensity": null, "raman_active": true, "kinetic_energy": "F 96%"}, {"frequency_cm-1": 284, "symmetry": "Au", "relative_intensity": 43, "raman_active": false, "kinetic_energy": "F 94%"}, {"frequency_cm-1": 442, "symmetry": "Au", "relative_intensity": 5, "raman_active": false, "kinetic_energy": "F 99%", "motion": "stretches Ag–F antisymmetrically"}, {"frequency_cm-1": 447, "symmetry": "Ag", "relative_intensity": null, "raman_active": true, "kinetic_energy": "F 100%", "motion": "stretches Ag–F antisymmetrically"}, {"frequency_cm-1": 501, "symmetry": "Au", "relative_intensity": 14, "raman_active": false, "kinetic_energy": "F 97%", "motion": "stretches Ag–F symmetrically"}, {"frequency_cm-1": 506, "symmetry": "Ag", "relative_intensity": null, "raman_active": true, "kinetic_energy": "F 98%", "motion": "stretches Ag–F symmetrically"}, {"frequency_cm-1": 566, "symmetry": "Au", "relative_intensity": 100, "raman_active": false, "kinetic_energy": "F 73%, Ag 27%", "motion": "stretches Ag–F antisymmetrically"}, {"frequency_cm-1": 572, "symmetry": "Ag", "relative_intensity": null, "raman_active": true, "kinetic_energy": "F 74%, Ag 26%", "motion": "stretches Ag–F antisymmetrically"}, {"frequency_cm-1": 579, "symmetry": "Au", "relative_intensity": 95, "raman_active": false, "kinetic_energy": "F 75%, Ag 25%", "motion": "stretches Ag–F antisymmetrically"}, {"frequency_cm-1": 590, "symmetry": "Ag", "relative_intensity": null, "raman_active": true, "kinetic_energy": "F 74%, Ag 26%", "motion": "stretches Ag–F antisymmetrically"}]}, "ground_state": {"method": "r²SCAN", "program": "dft", "energy_above_hull_meV_per_atom": 7, "magnetic_order": "none"}, "notes_on_the_results": {"notes": ["The second strongest line, at 579 cm⁻¹, is 95% as strong as the strongest, so a small error could make them change places.", "The Born charges, as means over directions and each element's atoms, are 2.25 for Ag, 2.80 for Ba and −1.01 for F. A line's dipole needn't follow from the mean Born charges, since their principal values run from 1.55 to 2.65 for Ag and from −1.70 to −0.36 for F."]}, "run_times": {"this_property": ["r²SCAN DFPT Γ-point phonons, permittivity and Born charges with their ground state (14 atoms, 112 k-points, further k-points of its own for the field's response): 2.5 min on 16 vCPUs (Intel Xeon)."]}}